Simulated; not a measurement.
{"formula": "MgCu4As2", "space_group": "P4_2/mnm", "property": "Bader charges", "method": {"name": "r²SCAN, with Bader's analysis of the density", "program": "our DFT code", "known_error": "In our tests on over 100 crystals, our DFT code's and VASP's mean charges of an element differed by 0.01 e in the median, and by about 0.3 e at most, in perchlorates, where our DFT code's match a calculation with all the electrons."}, "notes": ["A Bader charge is not an oxidation state: in a salt it's usually smaller, and in an alloy it also counts how the atoms share the space.", "Our own script averages the atoms' charges, and gives any maximum of the density on a bond between two like atoms of a non-metal or metalloid to those atoms.", "Electrons between the atoms, as in an electride, count as an atom's unless the density has a maximum there."], "values": {"mean_charges_e": {"Mg": 1.66, "Cu": 0.12, "As": -1.07}, "mean_basin_volumes_Å3": {"Mg": 6.6, "Cu": 12.7, "As": 23.1}}, "structure": {"cell": {"a": 7.307, "c": 3.88}, "sites": [["Mg", "2a", 0, 0, 0], ["Cu", "8i", 0.1562, 0.586, 0], ["As", "4f", 0.2816, 0.2816, 0]], "relaxed_in": "r²SCAN", "starting_structure": "a guess, made by putting other elements into a known structure and scaling its cell"}, "ground_state": {"method": "r²SCAN", "program": "our DFT code", "energy_above_hull_meV_per_atom": 58, "magnetic_order": "none"}, "run_times": {"this_property": ["Our DFT code, r²SCAN single point with Bader charges (14 atoms, 448 k-points): 1.9 min on 4 vCPUs (Intel Xeon)."]}}